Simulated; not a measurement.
{"material": "P-4m2 HgCdTe₂(100) [zincblende (110)] on Pnma SrHfO₃(001)", "family": "junctions of semiconductors and insulators", "design": {"substrate": "SrHfO3", "film": "HgCdTe2", "fit": 1}, "method": "One abrupt interface between two stoichiometric slabs in vacuum, at 0 K, with the film strained to the substrate. Indices are on the axes of each space group's standard setting. Each crystal was relaxed beforehand in r²SCAN+rVV10 in VASP. The learned potential PET-MAD ranked its faces and endings, and with D3 chose the arrangement, and but for magnetic metals and some other magnets set the film's thinning and inner displacements and each slab's far face, which DFT holds as they are. r²SCAN+rVV10 in our DFT code (PAW, 480 eV, dipole correction) relaxed up to 6 Å on each side of the interface, and the same atoms of each slab alone, for up to three pairs of endings. The values are those of the pair with the highest work of separation less the cost of its two cuts, which is the potential's less what the bare slabs gain in DFT. Band edges are those of the unstrained bulk crystals in HSE06, plus any spin–orbit shift from r²SCAN in VASP, lined up by the atoms' potentials in each slab's middle, and followed to the interface along any field there.", "check_against_measurements": {"summary": "The valence offsets were compared with published measurements on 103 pairs, whatever face was measured, and the conduction offsets on 40, many of them derived from measured gaps. They were 0.91 and 0.93 eV off (root mean square). Half of the valence offsets were within 0.38 eV, but 19 missed by over 1 eV, and the worst by 3.9 eV. Sorted afterwards, those with a face that is said to be made neutral by a partly filled plane, or with a warning of a field, did no better than predicting no change, and those with a gap of over 6 eV were about 1.2 eV off. The work and the dipole are unchecked. About a fifth of the library was added after this comparison: most of its magnets, ordered alloys and semimetals, every crystal of over 24 atoms, and those with Pr, Nd or a noble gas.", "properties": {"valence offset": {"bar": "missed, with a mean error in a change of 0.92 eV, against a bar of 0.35 and 1.76 for predicting no change", "least_change_taken_as_resolved": "0.95 eV"}, "conduction offset": {"bar": "missed, with a mean error in a change of 0.70 eV, against a bar of 0.35 and 1.42 for predicting no change", "least_change_taken_as_resolved": "0.95 eV"}}}, "warnings": ["Spin–orbit coupling may close or invert HgCdTe₂'s gap, which these edges don't allow for, so they may be out by a few tenths of an eV.", "Under this face, HgCdTe₂'s ordered cell has planes with unlike shares of Hg and Cd, where a random alloy's are alike. So its bare levels and the values belong to this ordering and ending, and needn't be the alloy's.", "HgCdTe₂ is a small ordered cell, which stands for a crystal whose mixed atoms are usually disordered. Its gap and band edges may differ from a random one's by a few tenths of an eV.", "Nothing tests how far the two crystals would react in time, or whether this interface could be grown. Other faces, endings or oxygen contents can give very different values."], "caution": "Some of these results are doubtful; see the notes after them.", "substrate": {"formula": "SrHfO3", "space_group": "Pnma", "lattice_lengths_A": [5.779, 8.146, 5.761], "face": "(001)", "cells_in_the_ending": 1, "outer_planes_before_relaxing": "O, O at 0.4 Å, O at 1.2 Å, Sr₂Hf₂ at 1.6 Å (the cut goes through a plane of O₂, and leaves it partly filled, with O)", "on_the_relaxed_bare_face": "each element's outermost atom lies at a depth of 0.0 Å for O, 0.9 Å for Sr and 1.0 Å for Hf", "hse06_gap_eV": 5.74, "r2scan_rvv10_gap_without_spin_orbit_coupling_eV": 4.77, "spin_orbit_coupling_included": true, "bare_ionisation_energy_eV": 7.42, "bare_electron_affinity_eV": 1.68}, "film": {"formula": "HgCdTe2", "space_group": "P-4m2", "lattice_lengths_A": [4.609, 4.609, 6.555], "face": "(100)", "cells_in_the_ending": 1, "outer_planes_before_relaxing": "CdTe, HgTe at 2.3 Å", "on_the_relaxed_bare_face": "each element's outermost atom lies at a depth of 0.0 Å for Te, 0.8 Å for Cd and 2.4 Å for Hg", "note": "The lattice lengths are the unstrained crystal's, and the bare levels the strained film's.", "hse06_gap_eV": 0.43, "r2scan_rvv10_gap_without_spin_orbit_coupling_eV": 0.29, "spin_orbit_coupling_included": true, "bare_ionisation_energy_eV": 5.13, "bare_electron_affinity_eV": 4.7}, "fit": "3 cells of HgCdTe₂(100) on 2 of SrHfO₃(001), with [011] along [010], in 94.2 Å² and 200 atoms; the film is strained by +2.3% and +1.5% in the plane and −1.6% along its normal", "values": {"valence_offset_eV": 2.86, "conduction_offset_eV": -2.45, "work_of_separation_J_per_m2": 0.7, "shortest_distance_across_A": 2.2, "interface_dipole_eV": 0.58, "alignment": "straddling (type I), with the lower conduction edge in HgCdTe₂ and the higher valence edge in HgCdTe₂"}, "standard_errors": {}, "definitions": {"valence_offset_eV": "The film's valence edge less the substrate's.", "conduction_offset_eV": "The film's conduction edge less the substrate's.", "work_of_separation_J_per_m2": "The energy to part the interface into two relaxed slabs, with the film still strained.", "shortest_distance_across_A": "The shortest distance between an atom of the substrate and one of the film.", "interface_dipole_eV": "How far joining raises the film's levels against the substrate's, from where a common vacuum level puts them."}, "search": ["the learned potential PET-MAD, with D3's dispersion, relaxed 96 placings of 4 pairs of endings, and has a work of separation of 0.70 J/m² for this one", "SrHfO₃ ends, before relaxing and in one cell of its face, in O, O at 0.4 Å, O at 1.2 Å, Sr₂Hf₂ at 1.6 Å (the cut goes through a plane of O₂, and leaves it partly filled, with O)", "HgCdTe₂ ends, before relaxing and in one cell of its face, in CdTe, HgTe at 2.3 Å", "HgCdTe₂'s indices are on its ordered cell's axes, and its (100) is the (110) face of its parent zincblende"], "other_endings": ["in the same DFT with SrHfO₃ ending in O₂, O at 0.9 Å, Sr₂Hf₂ at 1.3 Å, O at 1.7 Å, which ranks 0.05 J/m² behind: valence offset +2.65 eV, conduction offset −2.66 eV, dipole +0.62 eV and work of separation 0.52 J/m², with a bare ionisation energy of 7.17 eV for SrHfO₃ and Cd–O nearest across (its joined cell's furthest atom, of O, moved 0.66 Å)", "in the same DFT with SrHfO₃ ending in O₂, O at 0.9 Å, Sr₂Hf₂ at 1.3 Å, O at 1.7 Å and HgCdTe₂ ending in HgTe, CdTe at 2.3 Å, which ranks 0.20 J/m² behind: valence offset +2.05 eV, conduction offset −3.26 eV, dipole +0.11 eV and work of separation 0.38 J/m², with a bare ionisation energy of 7.17 eV for SrHfO₃, a bare ionisation energy of 5.22 eV for HgCdTe₂ and Hg–O nearest across (its joined cell's furthest atom, of Hg, moved 0.83 Å)"], "bonding": "shortest distance across 2.20 Å (Cd–O, the film's atom first); contacts within 1.17 times their covalent radii and 0.7 Å of both atoms' shortest: Cd–O 3.2 per nm² at 2.20–2.23 Å, Te–Hf 2.1 per nm² at 3.16–3.22 Å, Te–Sr 4.2 per nm² at 3.28–3.85 Å", "structure": {"cell_A": [[0.0, 8.146, 0.0], [-11.558, 0.0, 0.0], [0.0, 0.0, 56.0]], "symbols": "O O O Sr Hf Hf Sr O O O O O O Sr Hf Hf Sr O O O O O O Sr Hf Hf Sr O O O O O O Sr Hf Hf Sr O O O O O O Sr Hf Hf Sr O O O O O O Sr Hf Hf Sr O O O O O O Sr Hf Hf Sr O O O O O O Sr Hf Hf Sr O O O O O O Sr Hf Hf Sr O O O O O O Sr Hf Hf Sr O O O O O O Sr Hf Hf Sr O O O O O O Sr Hf Hf Sr O O O O O O Sr Hf Hf Sr O O O O O O Sr Hf Hf Sr O O O Hg Te Cd Te Hg Te Cd Te Hg Te Cd Te Hg Te Cd Te Hg Te Cd Te Hg Te Cd Te Hg Te Cd Te Hg Te Cd Te Hg Te Cd Te Hg Te Cd Te Hg Te Cd Te Hg Te Cd Te Hg Te Cd Te Hg Te Cd Te Hg Te Cd Te", "substrate_atoms": 140, "positions_from_the_learned_potential_A": [[-1.94, 0.05, 7.08], [-3.91, 3.99, 7.19], [-5.7, 6.12, 7.77], [-2.87, 2.06, 8.1], [-6.09, 8.09, 8.11], [-5.56, 4.11, 8.19], [-2.97, 6.14, 8.0], [-0.09, 2.03, 8.27], [-1.69, 4.31, 9.29], [-1.37, 7.78, 9.69], [-4.65, 4.25, 9.92], [-4.31, 7.96, 9.5], [-2.93, 2.04, 10.64], [-0.06, 6.14, 11.02], [-2.91, 0.0, 11.01], [-2.85, 4.07, 11.0], [-5.67, 2.03, 11.01], [-2.9, 6.1, 11.4], [-1.26, 3.78, 12.28], [-1.26, 0.29, 12.28], [-4.15, 3.78, 12.64], [-4.15, 0.29, 12.64], [-5.7, 6.11, 13.51], [-2.75, 2.04, 13.87], [-5.78, 0.0, 13.9], [-5.78, 4.07, 13.9], [-3.03, 6.11, 13.93], [-0.08, 2.04, 14.29], [-1.63, 4.36, 15.16], [-1.63, 7.85, 15.16], [-4.52, 4.36, 15.52], [-4.52, 7.85, 15.52], [-2.97, 2.04, 16.39], [-0.14, 6.11, 16.75], [-2.89, 0.0, 16.78], [-2.89, 4.07, 16.78], [-5.64, 2.04, 16.81], [-2.81, 6.11, 17.17], [-1.26, 3.78, 18.04], [-1.26, 0.29, 18.04], [-4.15, 3.78, 18.4], [-4.15, 0.29, 18.4], [-5.7, 6.11, 19.27], [-2.75, 2.04, 19.63], [-5.78, 0.0, 19.66], [-5.78, 4.07, 19.66], [-3.03, 6.11, 19.69], [-0.08, 2.04, 20.06], [-1.63, 4.36, 20.92], [-1.63, 7.85, 20.92], [-4.53, 4.32, 21.33], [-4.47, 7.81, 21.24], [-2.87, 2.03, 22.18], [-0.05, 6.11, 22.52], [-2.88, 8.13, 22.56], [-2.92, 4.08, 22.59], [-5.7, 2.13, 22.6], [-2.83, 6.1, 22.97], [-1.12, 3.84, 23.63], [-1.57, 0.17, 24.19], [-4.05, 3.81, 24.29], [-4.41, 0.34, 23.91], [-5.64, 6.16, 25.22], [-2.82, 2.02, 25.62], [-5.65, 0.08, 25.36], [-6.0, 4.1, 25.47], [-3.01, 6.1, 25.55], [-11.52, 2.02, 25.73], [-1.7, 4.18, 26.43], [-4.26, 0.26, 26.76], [-7.72, 0.05, 7.08], [-9.69, 3.99, 7.19], [-11.48, 6.12, 7.77], [-8.65, 2.06, 8.1], [-0.31, 8.09, 8.11], [-11.34, 4.11, 8.19], [-8.75, 6.14, 8.0], [-5.87, 2.03, 8.27], [-7.47, 4.31, 9.29], [-7.15, 7.78, 9.69], [-10.43, 4.25, 9.92], [-10.09, 7.96, 9.5], [-8.71, 2.04, 10.64], [-5.84, 6.14, 11.02], [-8.69, 0.0, 11.01], [-8.63, 4.07, 11.0], [-11.45, 2.03, 11.01], [-8.68, 6.1, 11.4], [-7.04, 3.78, 12.28], [-7.04, 0.29, 12.28], [-9.93, 3.78, 12.64], [-9.93, 0.29, 12.64], [-11.48, 6.11, 13.51], [-8.53, 2.04, 13.87], [0.0, 0.0, 13.9], [0.0, 4.07, 13.9], [-8.81, 6.11, 13.93], [-5.86, 2.04, 14.29], [-7.41, 4.36, 15.16], [-7.41, 7.85, 15.16], [-10.3, 4.36, 15.52], [-10.3, 7.85, 15.52], [-8.75, 2.04, 16.39], [-5.92, 6.11, 16.75], [-8.67, 0.0, 16.78], [-8.67, 4.07, 16.78], [-11.42, 2.04, 16.81], [-8.59, 6.11, 17.17], [-7.04, 3.78, 18.04], [-7.04, 0.29, 18.04], [-9.93, 3.78, 18.4], [-9.93, 0.29, 18.4], [-11.48, 6.11, 19.27], [-8.53, 2.04, 19.63], [0.0, 0.0, 19.66], [0.0, 4.07, 19.66], [-8.81, 6.11, 19.69], [-5.86, 2.04, 20.06], [-7.41, 4.36, 20.92], [-7.41, 7.85, 20.92], [-10.31, 4.27, 21.3], [-10.26, 7.85, 21.18], [-8.6, 2.03, 22.18], [-5.89, 6.13, 22.55], [-8.69, 8.14, 22.52], [-8.66, 4.06, 22.55], [-11.48, 2.01, 22.51], [-8.75, 6.1, 22.79], [-6.89, 4.06, 23.64], [-7.36, 0.03, 24.08], [-9.83, 3.8, 24.24], [-10.28, 0.28, 23.81], [-11.39, 6.06, 25.1], [-8.67, 2.03, 25.61], [-11.37, 8.14, 25.45], [-0.11, 4.02, 25.26], [-8.7, 6.08, 25.27], [-6.09, 2.06, 25.47], [-7.7, 4.25, 26.33], [-9.64, 7.94, 26.42], [-9.64, 3.37, 48.17], [-8.46, 5.79, 48.92], [-9.34, 7.04, 46.55], [-8.35, 1.57, 46.48], [-9.38, 3.01, 44.23], [-8.38, 5.69, 44.23], [-9.36, 7.09, 41.96], [-8.36, 1.62, 41.96], [-9.38, 3.01, 39.69], [-8.38, 5.69, 39.69], [-9.36, 7.09, 37.42], [-8.36, 1.62, 37.43], [-9.38, 3.01, 35.16], [-8.38, 5.69, 35.16], [-9.36, 7.09, 32.89], [-8.36, 1.62, 32.89], [-9.22, 3.16, 30.68], [-8.46, 5.82, 30.49], [-9.72, 7.58, 28.61], [-7.97, 1.58, 28.75], [-1.94, 0.66, 48.17], [-0.76, 3.08, 48.92], [-1.64, 4.32, 46.55], [-0.64, 7.0, 46.48], [-1.67, 0.29, 44.23], [-0.68, 2.97, 44.23], [-1.65, 4.37, 41.96], [-0.66, 7.05, 41.96], [-1.67, 0.29, 39.69], [-0.68, 2.97, 39.69], [-1.65, 4.37, 37.42], [-0.66, 7.05, 37.43], [-1.67, 0.29, 35.16], [-0.68, 2.97, 35.16], [-1.65, 4.37, 32.89], [-0.66, 7.05, 32.89], [-1.67, 0.49, 30.76], [-0.57, 3.09, 30.58], [-1.77, 4.62, 28.59], [-0.99, 7.35, 28.26], [-5.79, 6.09, 48.17], [-4.61, 0.36, 48.92], [-5.49, 1.61, 46.55], [-4.49, 4.28, 46.48], [-5.52, 5.72, 44.23], [-4.53, 0.26, 44.23], [-5.51, 1.66, 41.96], [-4.51, 4.33, 41.96], [-5.52, 5.72, 39.69], [-4.53, 0.26, 39.69], [-5.51, 1.66, 37.42], [-4.51, 4.33, 37.43], [-5.52, 5.72, 35.16], [-4.53, 0.26, 35.16], [-5.51, 1.66, 32.89], [-4.51, 4.33, 32.89], [-5.62, 5.55, 30.56], [-4.44, 0.05, 30.82], [-5.14, 1.36, 28.5], [-4.56, 4.17, 28.27]], "relaxed_positions_A": [[-1.94, 0.05, 7.08], [-3.91, 3.99, 7.19], [-5.7, 6.12, 7.77], [-2.87, 2.06, 8.1], [-6.09, 8.09, 8.11], [-5.56, 4.11, 8.19], [-2.97, 6.14, 8.0], [-0.09, 2.03, 8.27], [-1.69, 4.31, 9.29], [-1.37, 7.78, 9.69], [-4.65, 4.25, 9.92], [-4.31, 7.96, 9.5], [-2.93, 2.04, 10.64], [-0.06, 6.14, 11.02], [-2.91, 0.0, 11.01], [-2.85, 4.07, 11.0], [-5.67, 2.03, 11.01], [-2.9, 6.1, 11.4], [-1.26, 3.78, 12.28], [-1.26, 0.29, 12.28], [-4.15, 3.78, 12.64], [-4.15, 0.29, 12.64], [-5.7, 6.11, 13.51], [-2.75, 2.04, 13.87], [-5.78, 0.0, 13.9], [-5.78, 4.07, 13.9], [-3.03, 6.11, 13.93], [-0.08, 2.04, 14.29], [-1.63, 4.36, 15.16], [-1.63, 7.85, 15.16], [-4.52, 4.36, 15.52], [-4.52, 7.85, 15.52], [-2.97, 2.04, 16.39], [-0.14, 6.11, 16.75], [-2.89, 0.0, 16.78], [-2.89, 4.07, 16.78], [-5.64, 2.04, 16.81], [-2.81, 6.11, 17.17], [-1.26, 3.78, 18.04], [-1.26, 0.29, 18.04], [-4.15, 3.78, 18.4], [-4.15, 0.29, 18.4], [-5.7, 6.11, 19.27], [-2.75, 2.04, 19.63], [-5.78, 0.0, 19.66], [-5.78, 4.07, 19.66], [-3.03, 6.11, 19.69], [-0.08, 2.04, 20.06], [-1.63, 4.36, 20.92], [-1.63, 7.85, 20.92], [-4.53, 4.33, 21.33], [-4.46, 7.82, 21.23], [-2.87, 2.03, 22.19], [-0.06, 6.11, 22.51], [-2.88, 8.14, 22.55], [-2.92, 4.08, 22.58], [-5.71, 2.12, 22.6], [-2.83, 6.11, 22.97], [-1.13, 3.84, 23.65], [-1.58, 0.17, 24.19], [-4.05, 3.83, 24.29], [-4.42, 0.32, 23.9], [-5.65, 6.16, 25.23], [-2.82, 2.03, 25.6], [-5.65, 0.08, 25.36], [-6.0, 4.1, 25.47], [-3.01, 6.11, 25.53], [-11.52, 2.03, 25.73], [-1.71, 4.18, 26.43], [-4.23, 0.24, 26.74], [-7.72, 0.05, 7.08], [-9.69, 3.99, 7.19], [-11.48, 6.12, 7.77], [-8.65, 2.06, 8.1], [-0.31, 8.09, 8.11], [-11.34, 4.11, 8.19], [-8.75, 6.14, 8.0], [-5.87, 2.03, 8.27], [-7.47, 4.31, 9.29], [-7.15, 7.78, 9.69], [-10.43, 4.25, 9.92], [-10.09, 7.96, 9.5], [-8.71, 2.04, 10.64], [-5.84, 6.14, 11.02], [-8.69, 0.0, 11.01], [-8.63, 4.07, 11.0], [-11.45, 2.03, 11.01], [-8.68, 6.1, 11.4], [-7.04, 3.78, 12.28], [-7.04, 0.29, 12.28], [-9.93, 3.78, 12.64], [-9.93, 0.29, 12.64], [-11.48, 6.11, 13.51], [-8.53, 2.04, 13.87], [0.0, 0.0, 13.9], [0.0, 4.07, 13.9], [-8.81, 6.11, 13.93], [-5.86, 2.04, 14.29], [-7.41, 4.36, 15.16], [-7.41, 7.85, 15.16], [-10.3, 4.36, 15.52], [-10.3, 7.85, 15.52], [-8.75, 2.04, 16.39], [-5.92, 6.11, 16.75], [-8.67, 0.0, 16.78], [-8.67, 4.07, 16.78], [-11.42, 2.04, 16.81], [-8.59, 6.11, 17.17], [-7.04, 3.78, 18.04], [-7.04, 0.29, 18.04], [-9.93, 3.78, 18.4], [-9.93, 0.29, 18.4], [-11.48, 6.11, 19.27], [-8.53, 2.04, 19.63], [0.0, 0.0, 19.66], [0.0, 4.07, 19.66], [-8.81, 6.11, 19.69], [-5.86, 2.04, 20.06], [-7.41, 4.36, 20.92], [-7.41, 7.85, 20.92], [-10.31, 4.27, 21.31], [-10.26, 7.86, 21.19], [-8.59, 2.03, 22.19], [-5.89, 6.12, 22.55], [-8.69, 8.14, 22.52], [-8.66, 4.07, 22.54], [-11.48, 2.02, 22.51], [-8.74, 6.1, 22.8], [-6.9, 4.06, 23.65], [-7.36, 0.04, 24.1], [-9.84, 3.81, 24.24], [-10.28, 0.29, 23.81], [-11.41, 6.06, 25.1], [-8.66, 2.02, 25.58], [-11.36, 8.15, 25.43], [-0.11, 4.03, 25.28], [-8.7, 6.07, 25.28], [-6.05, 2.06, 25.49], [-7.69, 4.23, 26.34], [-9.64, 7.95, 26.41], [-9.63, 3.34, 48.17], [-8.45, 5.76, 48.93], [-9.33, 7.01, 46.55], [-8.34, 1.54, 46.48], [-9.37, 2.98, 44.23], [-8.37, 5.66, 44.23], [-9.35, 7.06, 41.96], [-8.35, 1.59, 41.96], [-9.37, 2.98, 39.7], [-8.37, 5.66, 39.69], [-9.35, 7.06, 37.43], [-8.35, 1.59, 37.43], [-9.37, 2.98, 35.16], [-8.37, 5.66, 35.16], [-9.35, 7.06, 32.89], [-8.35, 1.59, 32.89], [-9.13, 3.16, 30.68], [-8.46, 5.83, 30.47], [-9.76, 7.63, 28.61], [-7.92, 1.54, 28.74], [-1.93, 0.63, 48.17], [-0.75, 3.05, 48.93], [-1.63, 4.3, 46.55], [-0.63, 6.97, 46.48], [-1.66, 0.26, 44.23], [-0.67, 2.95, 44.23], [-1.64, 4.34, 41.96], [-0.65, 7.02, 41.96], [-1.66, 0.26, 39.7], [-0.67, 2.95, 39.69], [-1.64, 4.34, 37.43], [-0.65, 7.02, 37.43], [-1.66, 0.26, 35.16], [-0.67, 2.95, 35.16], [-1.64, 4.34, 32.89], [-0.65, 7.02, 32.89], [-1.64, 0.5, 30.79], [-0.53, 3.07, 30.59], [-1.79, 4.58, 28.6], [-1.0, 7.33, 28.3], [-5.78, 6.06, 48.17], [-4.6, 0.33, 48.93], [-5.48, 1.58, 46.55], [-4.48, 4.25, 46.48], [-5.51, 5.69, 44.23], [-4.52, 0.23, 44.23], [-5.5, 1.63, 41.96], [-4.5, 4.31, 41.96], [-5.51, 5.69, 39.7], [-4.52, 0.23, 39.69], [-5.5, 1.63, 37.43], [-4.5, 4.31, 37.43], [-5.51, 5.69, 35.16], [-4.52, 0.23, 35.16], [-5.5, 1.63, 32.89], [-4.5, 4.31, 32.89], [-5.64, 5.53, 30.58], [-4.41, 0.02, 30.85], [-5.06, 1.31, 28.5], [-4.58, 4.14, 28.29]], "largest_force_eV_per_A": 0.056}, "notes_on_the_results": {"warnings": ["SrHfO₃'s bare levels, and so the dipole, are those of its partly filled plane, and may be far from a real surface's. So may the line-up, where the crystals hardly bond."]}, "run_times": ["structure search with the learned potential PET-MAD and D3 (200 atoms): 454 s on 16 vCPUs (Intel Xeon).", "r²SCAN+rVV10 potentials and edges of a bulk crystal in our DFT code, 2 runs (4 to 20 atoms): 4 to 13 s each on 16 vCPUs (AMD EPYC).", "HSE06 band edges of a bulk crystal in our DFT code (20 atoms): 32 s on 60 vCPUs (AMD EPYC).", "HSE06 band edges of a bulk crystal in our DFT code (4 atoms): 8 s on 16 vCPUs (AMD EPYC).", "r²SCAN+rVV10 relaxation of a slab in our DFT code, 7 runs (60 to 200 atoms): 67 to 3,198 s each on 16 vCPUs (Intel Xeon).", "r²SCAN+rVV10 single point of a slab in our DFT code, 7 runs (60 to 200 atoms): 84 to 1,186 s each on 16 vCPUs (Intel Xeon)."]}